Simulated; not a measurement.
{"material": "P2₁/m PbTi₃O₇(001) on P6₃/mmc WS₂(0001)", "family": "junctions of semiconductors and insulators", "design": {"substrate": "WS2", "film": "PbTi3O7", "fit": 1}, "method": "One abrupt interface between two stoichiometric slabs in vacuum, at 0 K, with the film strained to the substrate. Each crystal was relaxed beforehand in r²SCAN+rVV10 in VASP. The learned potential PET-MAD ranked its faces and endings, and with D3 chose the arrangement, and but for a ferromagnet set the film's thinning and inner displacements and each slab's far face, which DFT holds as they are. r²SCAN+rVV10 in our DFT code (PAW, 480 eV, dipole correction) relaxed up to 6 Å on each side of the interface, and the same atoms of each slab alone, for up to three pairs of endings. The values are those of the pair with the highest work of separation less what its two cuts cost in the potential. Band edges are those of the unstrained bulk crystals in HSE06, plus any spin–orbit shift from r²SCAN in VASP, lined up by the atoms' potentials in each slab's middle, and followed to the interface along any field there.", "check_against_measurements": {"summary": "The valence offsets were compared with published measurements on 103 pairs, whatever face was measured, and the conduction offsets on 40, many of them derived from measured gaps. They were 0.91 and 0.93 eV off (root mean square). Half of the valence offsets were within 0.38 eV, but 19 missed by over 1 eV, and the worst by 3.9 eV. Sorted afterwards, those with a face that is said to be made neutral by a partly filled plane, or with a warning of a field, did no better than predicting no change, and those with a gap of over 6 eV were about 1.2 eV off. The work and the dipole are unchecked. About a fifth of the library was added after this comparison: most of its magnets, ordered alloys and semimetals, every crystal of over 24 atoms, and those with Pr, Nd or a noble gas.", "properties": {"valence offset": {"bar": "missed, with a mean error in a change of 0.92 eV, against a bar of 0.35 and 1.76 for predicting no change", "least_change_taken_as_resolved": "0.95 eV"}, "conduction offset": {"bar": "missed, with a mean error in a change of 0.70 eV, against a bar of 0.35 and 1.42 for predicting no change", "least_change_taken_as_resolved": "0.95 eV"}}}, "known_limit": "Where a line on other endings gives only their values, their warnings weren't printed. Such an ending may have a field, charge in its bands, next to no gap or rearranged atoms, as about half of those in a test of junctions did.", "warnings": ["Nothing tests whether the two crystals would react, or whether this interface could be grown. Other faces, endings or oxygen contents can give very different values."], "substrate": {"formula": "WS2", "space_group": "P6_3/mmc", "lattice_lengths_A": [3.167, 3.167, 12.419], "face": "(0001)", "cells_in_the_ending": 1, "outer_planes_before_relaxing": "S, W at 1.6 Å", "hse06_gap_eV": 1.5, "spin_orbit_coupling_included": true, "bare_ionisation_energy_eV": 5.46, "bare_electron_affinity_eV": 3.95}, "film": {"formula": "PbTi3O7", "space_group": "P2_1/m", "lattice_lengths_A": [6.585, 3.808, 10.722], "face": "(001)", "cells_in_the_ending": 1, "outer_planes_before_relaxing": "PbO, TiO at 0.9 Å, O at 1.3 Å, O₂ at 2.5 Å", "hse06_gap_eV": 3.29, "spin_orbit_coupling_included": true, "bare_ionisation_energy_eV": 6.18, "bare_electron_affinity_eV": 2.89}, "fit": "3 cells of PbTi₃O₇(001) on 8 of WS₂(0001), with [100] along [11-20], in 69.5 Å² and 228 atoms; the film is strained by −3.8% and −4.0% in the plane and +3.9% along its normal", "values": {"valence_offset_eV": -0.85, "conduction_offset_eV": 0.93, "work_of_separation_J_per_m2": 0.31, "shortest_distance_across_A": 3.07, "interface_dipole_eV": -0.13, "alignment": "straddling (type I), with the lower conduction edge in WS₂ and the higher valence edge in WS₂"}, "standard_errors": {"valence_offset_eV": 0.42, "conduction_offset_eV": 0.42, "interface_dipole_eV": 0.11, "shortest_distance_across_A": 0.11}, "definitions": {"valence_offset_eV": "The film's valence edge less the substrate's.", "conduction_offset_eV": "The film's conduction edge less the substrate's.", "work_of_separation_J_per_m2": "The energy to part the interface into two relaxed slabs, with the film still strained.", "shortest_distance_across_A": "The shortest distance between an atom of the substrate and one of the film.", "interface_dipole_eV": "How far joining raises the film's levels against the substrate's, from where a common vacuum level puts them.", "standard_errors": "Rough allowances for tied endings, a field in a slab or charge in r²SCAN's bands. They aren't statistical, and leave out the method's own error."}, "search": ["the learned potential PET-MAD, with D3's dispersion, relaxed 32 placings of 2 pairs of endings, and has a work of separation of 0.40 J/m² for this one", "WS₂ ends, before relaxing and in one cell of its face, in S, W at 1.6 Å", "PbTi₃O₇ ends, before relaxing and in one cell of its face, in PbO, TiO at 0.9 Å, O at 1.3 Å, O₂ at 2.5 Å"], "other_endings": ["in the same DFT with PbTi₃O₇ ending in O, TiO at 0.8 Å, O at 1.0 Å, Ti at 1.6 Å, which ranks 0.01 J/m² behind: valence offset −1.69 eV, conduction offset +0.09 eV, dipole +0.10 eV and work of separation 0.30 J/m²", "another pair of endings ties with the first, in this ranking or in the potential's alone, so its values could have come first"], "bonding": "shortest distance across 3.07 Å (O–S, the film's atom first); contacts within 1.17 times their covalent radii and 0.7 Å of both atoms' shortest: none", "structure": {"cell_A": [[6.335, 0.0, 0.0], [0.0, 10.972, 0.0], [0.0, 0.0, 60.48]], "symbols": "S W S S W S S W S S W S S W S S W S S W S S W S S W S S W S S W S S W S S W S S W S S W S S W S S W S S W S S W S S W S S W S S W S S W S S W S S W S S W S S W S S W S S W S S W S S W S S W S O Ti O O Ti O O Ti O O Ti O O Pb Ti O O O O Ti Pb O O Ti O O Ti O O Ti O O Ti O O Pb Ti O O O O Ti Pb O O Ti O O Ti O O Ti O O Ti O O Pb Ti O O O O Ti Pb O O Ti O O Ti O O Ti O O Ti O O Pb Ti O O O O Ti Pb O O Ti O O Ti O O Ti O O Ti O O Pb Ti O O O O Ti Pb O O Ti O O Ti O O Ti O O Ti O O Pb Ti O O O O Ti Pb O", "substrate_atoms": 96, "positions_from_the_learned_potential_A": [[1.58, 0.91, 7.45], [6.33, 1.83, 9.01], [1.58, 0.91, 10.57], [-0.0, 1.83, 13.62], [1.58, 0.91, 15.19], [-0.0, 1.83, 16.75], [1.58, 0.91, 19.83], [-0.0, 1.83, 21.4], [1.58, 0.91, 22.96], [6.32, 1.83, 26.01], [1.57, 0.92, 27.57], [6.32, 1.83, 29.13], [4.75, 0.91, 7.45], [3.17, 1.83, 9.01], [4.75, 0.91, 10.57], [3.17, 1.83, 13.62], [4.75, 0.91, 15.19], [3.17, 1.83, 16.75], [4.75, 0.91, 19.83], [3.17, 1.83, 21.4], [4.75, 0.91, 22.96], [3.16, 1.83, 26.0], [4.74, 0.91, 27.57], [3.16, 1.82, 29.13], [3.17, 3.66, 7.45], [1.58, 4.57, 9.01], [3.17, 3.66, 10.57], [1.58, 4.57, 13.62], [3.17, 3.66, 15.19], [1.58, 4.57, 16.75], [3.17, 3.66, 19.83], [1.58, 4.57, 21.4], [3.17, 3.66, 22.96], [1.57, 4.57, 26.01], [3.16, 3.65, 27.57], [1.58, 4.57, 29.12], [1.58, 6.4, 7.45], [6.33, 7.31, 9.01], [1.58, 6.4, 10.57], [-0.0, 7.31, 13.62], [1.58, 6.4, 15.19], [-0.0, 7.31, 16.75], [1.58, 6.4, 19.83], [-0.0, 7.31, 21.4], [1.58, 6.4, 22.96], [6.32, 7.31, 26.01], [1.57, 6.4, 27.58], [6.31, 7.32, 29.13], [0.0, 3.66, 7.45], [4.75, 4.57, 9.01], [0.0, 3.66, 10.57], [4.75, 4.57, 13.62], [6.33, 3.66, 15.19], [4.75, 4.57, 16.75], [6.33, 3.66, 19.83], [4.75, 4.57, 21.4], [6.33, 3.66, 22.96], [4.73, 4.57, 26.01], [6.32, 3.66, 27.57], [4.73, 4.57, 29.14], [4.75, 6.4, 7.45], [3.17, 7.31, 9.01], [4.75, 6.4, 10.57], [3.17, 7.31, 13.62], [4.75, 6.4, 15.19], [3.17, 7.31, 16.75], [4.75, 6.4, 19.83], [3.17, 7.31, 21.4], [4.75, 6.4, 22.96], [3.15, 7.32, 26.01], [4.73, 6.4, 27.58], [3.15, 7.32, 29.14], [3.17, 9.14, 7.45], [1.58, 10.06, 9.01], [3.17, 9.14, 10.57], [1.58, 10.06, 13.62], [3.17, 9.14, 15.19], [1.58, 10.06, 16.75], [3.17, 9.14, 19.83], [1.58, 10.06, 21.4], [3.17, 9.14, 22.96], [1.57, 10.05, 26.01], [3.15, 9.14, 27.58], [1.56, 10.06, 29.12], [0.0, 9.14, 7.45], [4.75, 10.06, 9.01], [0.0, 9.14, 10.57], [4.75, 10.06, 13.62], [6.33, 9.14, 15.19], [4.75, 10.06, 16.75], [6.33, 9.14, 19.83], [4.75, 10.06, 21.4], [6.33, 9.14, 22.96], [4.73, 10.06, 26.01], [6.31, 9.15, 27.57], [4.73, 10.06, 29.14], [0.7, 2.28, 53.03], [5.42, 2.28, 52.23], [3.58, 2.28, 52.69], [5.3, 4.11, 51.78], [2.08, 2.28, 51.75], [1.86, 4.11, 51.08], [0.06, 2.28, 50.5], [6.24, 4.11, 49.98], [2.83, 2.28, 49.7], [4.72, 4.11, 49.16], [2.83, 4.11, 49.1], [0.94, 4.11, 48.41], [3.13, 4.1, 47.26], [4.8, 2.28, 46.98], [1.3, 4.12, 46.45], [1.55, 2.28, 46.11], [5.9, 4.09, 45.87], [4.01, 2.29, 44.76], [2.03, 4.11, 44.52], [2.28, 2.26, 44.17], [5.12, 4.1, 43.65], [0.45, 2.27, 43.36], [2.7, 2.28, 42.19], [0.77, 2.3, 41.56], [5.24, 2.31, 41.23], [0.82, 4.12, 41.07], [3.66, 2.25, 40.52], [3.41, 4.09, 39.99], [1.64, 2.29, 39.61], [1.39, 4.13, 39.08], [4.22, 2.26, 38.53], [6.14, 4.07, 38.37], [4.27, 4.08, 38.04], [2.32, 4.12, 37.4], [4.58, 4.07, 36.26], [6.2, 2.27, 35.51], [2.74, 4.11, 35.49], [2.92, 2.27, 35.15], [1.08, 4.12, 34.61], [5.57, 2.24, 33.12], [3.72, 4.1, 33.75], [3.7, 2.27, 33.28], [0.71, 4.1, 32.25], [2.4, 2.31, 32.08], [0.7, 5.94, 53.03], [5.42, 5.94, 52.23], [3.58, 5.93, 52.69], [5.3, 7.77, 51.78], [2.08, 5.94, 51.75], [1.86, 7.77, 51.08], [0.06, 5.94, 50.5], [6.24, 7.77, 49.98], [2.83, 5.94, 49.7], [4.72, 7.77, 49.16], [2.83, 7.77, 49.1], [0.94, 7.77, 48.41], [3.13, 7.76, 47.26], [4.8, 5.94, 46.98], [1.3, 7.78, 46.45], [1.55, 5.94, 46.11], [5.9, 7.74, 45.87], [4.01, 5.95, 44.76], [2.03, 7.76, 44.52], [2.28, 5.92, 44.17], [5.12, 7.76, 43.65], [0.45, 5.93, 43.36], [2.7, 5.93, 42.19], [0.77, 5.96, 41.56], [5.24, 5.97, 41.23], [0.82, 7.78, 41.07], [3.66, 5.91, 40.52], [3.41, 7.75, 39.99], [1.64, 5.95, 39.61], [1.39, 7.79, 39.08], [4.22, 5.92, 38.53], [6.14, 7.72, 38.37], [4.27, 7.74, 38.04], [2.33, 7.77, 37.41], [4.58, 7.73, 36.25], [6.17, 5.92, 35.54], [2.74, 7.76, 35.49], [2.97, 5.93, 35.15], [1.05, 7.77, 34.7], [5.58, 5.99, 33.12], [3.56, 7.75, 33.66], [3.73, 5.92, 33.26], [0.85, 7.76, 32.32], [2.48, 5.84, 32.01], [0.7, 9.59, 53.03], [5.42, 9.6, 52.23], [3.58, 9.59, 52.69], [5.3, 0.45, 51.78], [2.08, 9.6, 51.75], [1.86, 0.45, 51.08], [0.06, 9.6, 50.5], [6.24, 0.45, 49.98], [2.83, 9.6, 49.7], [4.72, 0.45, 49.16], [2.83, 0.45, 49.1], [0.94, 0.46, 48.41], [3.13, 0.45, 47.26], [4.8, 9.6, 46.98], [1.3, 0.46, 46.45], [1.55, 9.59, 46.11], [5.9, 0.43, 45.87], [4.01, 9.61, 44.76], [2.03, 0.45, 44.52], [2.28, 9.58, 44.17], [5.12, 0.45, 43.65], [0.45, 9.59, 43.36], [2.7, 9.59, 42.19], [0.77, 9.62, 41.56], [5.24, 9.62, 41.23], [0.82, 0.47, 41.07], [3.66, 9.57, 40.52], [3.41, 0.43, 39.99], [1.64, 9.61, 39.61], [1.39, 0.47, 39.08], [4.22, 9.58, 38.53], [6.14, 0.41, 38.37], [4.27, 0.43, 38.04], [2.32, 0.43, 37.4], [4.58, 0.48, 36.26], [6.14, 9.59, 35.57], [2.74, 0.43, 35.49], [3.04, 9.58, 35.17], [1.07, 0.4, 34.63], [5.59, 9.55, 33.12], [3.66, 0.45, 33.72], [3.75, 9.59, 33.25], [0.75, 0.44, 32.26], [2.53, 9.63, 31.98]], "relaxed_positions_A": [[1.58, 0.91, 7.45], [6.33, 1.83, 9.01], [1.58, 0.91, 10.57], [0.0, 1.83, 13.62], [1.58, 0.91, 15.19], [0.0, 1.83, 16.75], [1.58, 0.91, 19.83], [0.0, 1.83, 21.4], [1.58, 0.91, 22.96], [6.34, 1.85, 26.03], [1.59, 0.93, 27.59], [6.34, 1.85, 29.15], [4.75, 0.91, 7.45], [3.17, 1.83, 9.01], [4.75, 0.91, 10.57], [3.17, 1.83, 13.62], [4.75, 0.91, 15.19], [3.17, 1.83, 16.75], [4.75, 0.91, 19.83], [3.17, 1.83, 21.4], [4.75, 0.91, 22.96], [3.18, 1.84, 26.02], [4.76, 0.93, 27.59], [3.18, 1.84, 29.15], [3.17, 3.66, 7.45], [1.58, 4.57, 9.01], [3.17, 3.66, 10.57], [1.58, 4.57, 13.62], [3.17, 3.66, 15.19], [1.58, 4.57, 16.75], [3.17, 3.66, 19.83], [1.58, 4.57, 21.4], [3.17, 3.66, 22.96], [1.59, 4.59, 26.03], [3.18, 3.67, 27.59], [1.6, 4.59, 29.14], [1.58, 6.4, 7.45], [6.33, 7.31, 9.01], [1.58, 6.4, 10.57], [0.0, 7.31, 13.62], [1.58, 6.4, 15.19], [0.0, 7.31, 16.75], [1.58, 6.4, 19.83], [0.0, 7.31, 21.4], [1.58, 6.4, 22.96], [6.34, 7.33, 26.03], [1.59, 6.42, 27.59], [6.33, 7.33, 29.14], [0.0, 3.66, 7.45], [4.75, 4.57, 9.01], [0.0, 3.66, 10.57], [4.75, 4.57, 13.62], [6.33, 3.66, 15.19], [4.75, 4.57, 16.75], [6.33, 3.66, 19.83], [4.75, 4.57, 21.4], [6.33, 3.66, 22.96], [4.76, 4.59, 26.03], [6.34, 3.68, 27.59], [4.76, 4.59, 29.16], [4.75, 6.4, 7.45], [3.17, 7.31, 9.01], [4.75, 6.4, 10.57], [3.17, 7.31, 13.62], [4.75, 6.4, 15.19], [3.17, 7.31, 16.75], [4.75, 6.4, 19.83], [3.17, 7.31, 21.4], [4.75, 6.4, 22.96], [3.17, 7.33, 26.03], [4.75, 6.41, 27.59], [3.17, 7.34, 29.16], [3.17, 9.14, 7.45], [1.58, 10.06, 9.01], [3.17, 9.14, 10.57], [1.58, 10.06, 13.62], [3.17, 9.14, 15.19], [1.58, 10.06, 16.75], [3.17, 9.14, 19.83], [1.58, 10.06, 21.4], [3.17, 9.14, 22.96], [1.59, 10.07, 26.03], [3.17, 9.16, 27.59], [1.58, 10.07, 29.14], [0.0, 9.14, 7.45], [4.75, 10.06, 9.01], [0.0, 9.14, 10.57], [4.75, 10.06, 13.62], [6.33, 9.14, 15.19], [4.75, 10.06, 16.75], [6.33, 9.14, 19.83], [4.75, 10.06, 21.4], [6.33, 9.14, 22.96], [4.75, 10.07, 26.03], [6.34, 9.16, 27.59], [4.76, 10.07, 29.16], [0.68, 2.28, 53.08], [5.41, 2.28, 52.28], [3.56, 2.28, 52.74], [5.29, 4.11, 51.83], [2.06, 2.28, 51.79], [1.84, 4.11, 51.13], [0.04, 2.28, 50.55], [6.23, 4.11, 50.03], [2.81, 2.28, 49.75], [4.7, 4.11, 49.21], [2.82, 4.11, 49.15], [0.93, 4.11, 48.46], [3.12, 4.1, 47.31], [4.78, 2.28, 47.02], [1.29, 4.12, 46.5], [1.53, 2.28, 46.15], [5.89, 4.08, 45.92], [4.0, 2.29, 44.81], [2.02, 4.11, 44.57], [2.26, 2.26, 44.22], [5.1, 4.1, 43.7], [0.43, 2.27, 43.41], [2.68, 2.28, 42.24], [0.75, 2.3, 41.61], [5.22, 2.31, 41.28], [0.81, 4.12, 41.12], [3.64, 2.25, 40.57], [3.39, 4.09, 40.04], [1.62, 2.29, 39.66], [1.37, 4.13, 39.13], [4.21, 2.26, 38.57], [6.13, 4.07, 38.42], [4.26, 4.08, 38.09], [2.31, 4.12, 37.44], [4.57, 4.04, 36.3], [6.22, 2.27, 35.56], [2.75, 4.11, 35.54], [2.88, 2.27, 35.18], [1.08, 4.14, 34.63], [5.59, 2.25, 33.19], [3.76, 4.09, 33.81], [3.71, 2.27, 33.34], [0.69, 4.09, 32.31], [2.39, 2.3, 32.15], [0.68, 5.94, 53.08], [5.41, 5.94, 52.28], [3.56, 5.93, 52.74], [5.29, 7.77, 51.83], [2.06, 5.94, 51.79], [1.84, 7.77, 51.13], [0.04, 5.94, 50.55], [6.23, 7.77, 50.03], [2.81, 5.94, 49.75], [4.7, 7.77, 49.21], [2.82, 7.76, 49.15], [0.93, 7.77, 48.46], [3.12, 7.76, 47.31], [4.78, 5.94, 47.02], [1.29, 7.78, 46.5], [1.53, 5.93, 46.15], [5.89, 7.74, 45.92], [4.0, 5.95, 44.81], [2.02, 7.76, 44.57], [2.26, 5.92, 44.22], [5.1, 7.76, 43.7], [0.43, 5.93, 43.41], [2.68, 5.93, 42.24], [0.75, 5.96, 41.61], [5.22, 5.97, 41.28], [0.81, 7.78, 41.12], [3.64, 5.91, 40.57], [3.39, 7.75, 40.04], [1.62, 5.95, 39.66], [1.37, 7.79, 39.13], [4.21, 5.92, 38.57], [6.13, 7.72, 38.42], [4.26, 7.74, 38.09], [2.32, 7.76, 37.45], [4.58, 7.75, 36.29], [6.16, 5.91, 35.62], [2.75, 7.76, 35.54], [2.99, 5.93, 35.19], [1.03, 7.75, 34.77], [5.59, 6.01, 33.17], [3.51, 7.75, 33.68], [3.73, 5.91, 33.3], [0.82, 7.76, 32.43], [2.48, 5.79, 32.05], [0.68, 9.59, 53.08], [5.41, 9.6, 52.28], [3.56, 9.59, 52.74], [5.29, 0.45, 51.83], [2.06, 9.6, 51.79], [1.84, 0.45, 51.13], [0.04, 9.59, 50.55], [6.23, 0.45, 50.03], [2.81, 9.6, 49.75], [4.7, 0.45, 49.21], [2.82, 0.45, 49.15], [0.93, 0.46, 48.46], [3.12, 0.45, 47.31], [4.78, 9.6, 47.02], [1.29, 0.46, 46.5], [1.53, 9.59, 46.15], [5.89, 0.43, 45.92], [4.0, 9.61, 44.81], [2.02, 0.45, 44.57], [2.26, 9.58, 44.22], [5.1, 0.45, 43.7], [0.43, 9.59, 43.41], [2.68, 9.59, 42.24], [0.75, 9.62, 41.61], [5.22, 9.62, 41.28], [0.81, 0.47, 41.12], [3.64, 9.57, 40.57], [3.39, 0.43, 40.04], [1.62, 9.61, 39.66], [1.37, 0.47, 39.13], [4.21, 9.57, 38.57], [6.13, 0.41, 38.42], [4.26, 0.43, 38.09], [2.32, 0.43, 37.44], [4.57, 0.49, 36.3], [6.17, 9.6, 35.66], [2.76, 0.43, 35.54], [3.0, 9.58, 35.2], [1.08, 0.39, 34.65], [5.6, 9.52, 33.2], [3.71, 0.45, 33.79], [3.75, 9.59, 33.31], [0.73, 0.43, 32.33], [2.55, 9.69, 32.03]], "largest_force_eV_per_A": 0.051}, "notes_on_the_results": {"warnings": ["In the slab of PbTi₃O₇, the elements' potentials have shifted from the bulk's by amounts that differ by 0.33 eV, and their mean places its edges."]}, "run_times": ["structure search with the learned potential PET-MAD and D3 (228 atoms): 522 s on 16 vCPUs (Intel Xeon).", "r²SCAN+rVV10 potentials and edges of a bulk crystal in our DFT code, 2 runs (6 to 22 atoms): 7 to 18 s each on 16 vCPUs (AMD EPYC).", "HSE06 band edges of a bulk crystal in our DFT code (6 atoms): 10 s on 16 vCPUs (AMD EPYC).", "HSE06 band edges of a bulk crystal in our DFT code (22 atoms): 10 s on 60 vCPUs (AMD EPYC).", "r²SCAN+rVV10 relaxation of a slab in our DFT code, 5 runs (96 to 228 atoms): 110 to 2,048 s each on 16 vCPUs (AMD EPYC, Intel Xeon).", "r²SCAN+rVV10 single point of a slab in our DFT code, 5 runs (96 to 228 atoms): 57 to 314 s each on 16 vCPUs (AMD EPYC, Intel Xeon)."]}